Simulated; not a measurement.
{"material": "P-1 HfZrO₄(001) [baddeleyite (001)] on R-3m BaSiF₆(10-10)", "family": "junctions of semiconductors and insulators", "design": {"substrate": "BaSiF6", "film": "HfZrO4", "fit": 1}, "method": "One abrupt interface between two stoichiometric slabs in vacuum, at 0 K, with the film strained to the substrate. Indices are on the axes of each space group's standard setting. Each crystal was relaxed beforehand in r²SCAN+rVV10 in VASP. The learned potential PET-MAD ranked its faces and endings, and with D3 chose the arrangement, and but for magnetic metals and some other magnets set the film's thinning and inner displacements and each slab's far face, which DFT holds as they are. r²SCAN+rVV10 in our DFT code (PAW, 480 eV, dipole correction) relaxed up to 6 Å on each side of the interface, and the same atoms of each slab alone, for up to three pairs of endings. The values are those of the pair with the highest work of separation less the cost of its two cuts, which is the potential's less what the bare slabs gain in DFT. Band edges are those of the unstrained bulk crystals in HSE06, plus any spin–orbit shift from r²SCAN in VASP, lined up by the atoms' potentials in each slab's middle, and followed to the interface along any field there.", "check_against_measurements": {"summary": "The valence offsets were compared with published measurements on 103 pairs, whatever face was measured, and the conduction offsets on 40, many of them derived from measured gaps. They were 0.91 and 0.93 eV off (root mean square). Half of the valence offsets were within 0.38 eV, but 19 missed by over 1 eV, and the worst by 3.9 eV. Sorted afterwards, those with a face that is said to be made neutral by a partly filled plane, or with a warning of a field, did no better than predicting no change, and those with a gap of over 6 eV were about 1.2 eV off. The work and the dipole are unchecked. About a fifth of the library was added after this comparison: most of its magnets, ordered alloys and semimetals, every crystal of over 24 atoms, and those with Pr, Nd or a noble gas.", "properties": {"valence offset": {"bar": "missed, with a mean error in a change of 0.92 eV, against a bar of 0.35 and 1.76 for predicting no change", "least_change_taken_as_resolved": "0.95 eV"}, "conduction offset": {"bar": "missed, with a mean error in a change of 0.70 eV, against a bar of 0.35 and 1.42 for predicting no change", "least_change_taken_as_resolved": "0.95 eV"}}}, "warnings": ["HfZrO₄ is a small ordered cell, which stands for a crystal whose mixed atoms are usually disordered. Its gap and band edges may differ from a random one's by a few tenths of an eV.", "Nothing tests how far the two crystals would react in time, or whether this interface could be grown. Other faces, endings or oxygen contents can give very different values."], "caution": "Some of these results are doubtful; see the notes after them.", "substrate": {"formula": "BaSiF6", "space_group": "R-3m", "lattice_lengths_A": [7.131, 7.131, 6.939], "face": "(10-10)", "cells_in_the_ending": 1, "outer_planes_before_relaxing": "F, F₂ at 0.7 Å, BaSi at 1.4 Å, F₃ at 2.1 Å", "on_the_relaxed_bare_face": "each element's outermost atom lies at a depth of 0.0 Å for F, 1.3 Å for Si and 1.4 Å for Ba", "hse06_gap_eV": 10.32, "r2scan_rvv10_gap_without_spin_orbit_coupling_eV": 8.84, "spin_orbit_coupling_included": true, "bare_ionisation_energy_eV": 10.52, "bare_electron_affinity_eV": 0.2}, "film": {"formula": "HfZrO4", "space_group": "P-1", "lattice_lengths_A": [5.118, 5.194, 5.295], "face": "(001)", "cells_in_the_ending": 1, "outer_planes_before_relaxing": "O, ZrO at 0.8 Å, HfO at 1.6 Å, O₂ at 2.5 Å (the cut goes through a plane of O₂, and leaves it partly filled, with O)", "on_the_relaxed_bare_face": "each element's outermost atom lies at a depth of 0.0 Å for O, 0.9 Å for Zr and 1.2 Å for Hf", "note": "The lattice lengths are the unstrained crystal's, and the bare levels the strained film's.", "hse06_gap_eV": 5.37, "r2scan_rvv10_gap_without_spin_orbit_coupling_eV": 4.29, "spin_orbit_coupling_included": true, "bare_ionisation_energy_eV": 8.47, "bare_electron_affinity_eV": 3.11}, "fit": "2 cells of HfZrO₄(001) on 1 of BaSiF₆(10-10), with [1-10] along [0001], in 49.5 Å² and 168 atoms; the film is strained by −2.1% and −4.9% in the plane and +3.5% along its normal", "values": {"valence_offset_eV": 3.02, "conduction_offset_eV": -1.93, "work_of_separation_J_per_m2": 0.67, "shortest_distance_across_A": 2.28, "interface_dipole_eV": 0.97, "alignment": "straddling (type I), with the lower conduction edge in HfZrO₄ and the higher valence edge in HfZrO₄"}, "standard_errors": {}, "definitions": {"valence_offset_eV": "The film's valence edge less the substrate's.", "conduction_offset_eV": "The film's conduction edge less the substrate's.", "work_of_separation_J_per_m2": "The energy to part the interface into two relaxed slabs, with the film still strained.", "shortest_distance_across_A": "The shortest distance between an atom of the substrate and one of the film.", "interface_dipole_eV": "How far joining raises the film's levels against the substrate's, from where a common vacuum level puts them."}, "search": ["the learned potential PET-MAD, with D3's dispersion, relaxed 32 placings of 2 pairs of endings, and has a work of separation of 0.68 J/m² for this one", "BaSiF₆ ends, before relaxing and in one cell of its face, in F, F₂ at 0.7 Å, BaSi at 1.4 Å, F₃ at 2.1 Å", "HfZrO₄ ends, before relaxing and in one cell of its face, in O, ZrO at 0.8 Å, HfO at 1.6 Å, O₂ at 2.5 Å (the cut goes through a plane of O₂, and leaves it partly filled, with O)", "HfZrO₄'s indices are on its ordered cell's axes, and its (001) is the (001) face of its parent baddeleyite"], "other_endings": ["in the same DFT with HfZrO₄ ending in O, HfO at 0.8 Å, ZrO at 1.5 Å, O₂ at 2.5 Å (the cut goes through a plane of O₂, and leaves it partly filled, with O), which ranks 0.34 J/m² behind: valence offset +3.35 eV, conduction offset −1.59 eV, dipole +0.96 eV and work of separation 0.58 J/m², with a bare ionisation energy of 8.12 eV for HfZrO₄ and Hf–F nearest across (its joined cell's furthest atom, of O, moved 1.08 Å)"], "bonding": "shortest distance across 2.28 Å (Zr–F, the film's atom first); contacts within 1.17 times their covalent radii and 0.7 Å of both atoms' shortest: Zr–F 4.0 per nm² at 2.28–2.42 Å, Hf–F 2.0 per nm² at 2.56 Å, O–Ba 4.0 per nm² at 2.66–2.93 Å", "structure": {"cell_A": [[6.939, 0.0, 0.0], [0.0, 7.131, 0.0], [0.0, 0.0, 56.0]], "symbols": "F F F Ba Si F F F F F F Ba Si F F F F F F Ba Si F F F F F F Ba Si F F F F F F Ba Si F F F F F F Ba Si F F F F F F Ba Si F F F F F F Ba Si F F F F F F Ba Si F F F O O Zr Hf O O O O Hf Zr O O O O Zr Hf O O O O Hf Zr O O O O Zr Hf O O O O Hf Zr O O O O Zr Hf O O O O Hf Zr O O O O Zr Hf O O O O Hf Zr O O O O Zr Hf O O O O Hf Zr O O O O Zr Hf O O O O Hf Zr O O O O Zr Hf O O O O Hf Zr O O", "substrate_atoms": 72, "positions_from_the_learned_potential_A": [[4.62, 7.13, 7.47], [6.69, 1.18, 8.13], [6.7, 5.97, 8.13], [2.18, 0.0, 8.94], [5.69, 0.0, 8.76], [4.69, 5.93, 9.49], [4.68, 1.2, 9.49], [0.15, 3.57, 9.59], [6.65, 0.01, 10.21], [2.2, 4.74, 10.13], [2.19, 2.39, 10.13], [4.72, 3.57, 10.91], [1.2, 3.57, 10.87], [0.26, 2.37, 11.63], [0.26, 4.76, 11.63], [2.46, 7.13, 11.63], [2.27, 3.57, 12.19], [4.46, 1.18, 12.31], [4.46, 5.95, 12.31], [6.92, 0.0, 12.97], [3.47, 7.13, 13.0], [2.47, 5.94, 13.69], [2.47, 1.19, 13.69], [4.78, 3.57, 13.69], [4.47, 7.13, 14.37], [6.78, 4.75, 14.37], [6.78, 2.38, 14.37], [2.31, 3.57, 15.06], [5.78, 3.57, 15.06], [4.78, 2.38, 15.74], [4.78, 4.75, 15.74], [0.16, 7.13, 15.75], [6.78, 3.57, 16.43], [2.16, 1.19, 16.43], [2.16, 5.94, 16.43], [4.63, 7.13, 17.12], [1.16, 7.13, 17.12], [0.16, 5.94, 17.8], [0.16, 1.19, 17.8], [2.47, 3.57, 17.8], [2.16, 7.13, 18.49], [4.47, 4.75, 18.49], [4.47, 2.38, 18.49], [6.94, 3.57, 19.18], [3.47, 3.57, 19.18], [2.47, 2.38, 19.86], [2.47, 4.75, 19.86], [4.78, 7.13, 19.86], [4.47, 3.57, 20.55], [6.78, 1.19, 20.55], [6.78, 5.94, 20.55], [2.31, 0.0, 21.21], [5.79, 0.0, 21.23], [4.77, 5.95, 21.92], [4.79, 1.18, 21.93], [0.09, 3.5, 22.06], [6.79, 7.11, 22.6], [2.06, 4.75, 22.66], [2.14, 2.36, 22.63], [4.58, 3.64, 23.28], [1.15, 3.51, 23.4], [0.2, 2.3, 24.12], [0.11, 4.65, 24.13], [2.56, 7.13, 24.03], [2.2, 3.55, 24.69], [4.39, 1.42, 24.7], [4.68, 6.18, 24.67], [0.18, 6.98, 25.38], [3.58, 0.12, 25.36], [2.8, 5.94, 26.08], [2.44, 1.09, 26.15], [4.67, 0.35, 26.71], [0.32, 5.06, 48.53], [3.93, 4.89, 48.33], [2.06, 5.08, 47.6], [5.65, 5.01, 47.33], [2.02, 3.33, 46.73], [5.94, 3.14, 46.42], [0.48, 5.19, 45.87], [4.41, 4.96, 45.49], [0.71, 3.36, 44.96], [4.38, 3.17, 44.58], [2.45, 3.4, 44.05], [6.21, 2.8, 43.6], [0.61, 4.91, 43.23], [4.37, 4.26, 42.67], [2.43, 4.6, 42.25], [6.15, 4.37, 41.81], [5.79, 6.33, 41.42], [6.46, 2.51, 40.84], [0.95, 4.66, 40.54], [5.09, 4.41, 39.95], [1.26, 2.81, 39.56], [4.98, 2.57, 39.13], [6.51, 6.48, 38.71], [6.81, 2.23, 38.12], [1.17, 4.34, 37.85], [4.94, 3.65, 37.26], [6.48, 0.43, 36.84], [6.72, 3.76, 36.41], [6.37, 5.72, 36.02], [0.1, 1.9, 35.43], [1.53, 4.05, 35.13], [5.66, 3.8, 34.54], [5.31, 5.76, 34.16], [5.56, 1.96, 33.72], [0.15, 5.87, 33.3], [0.43, 1.63, 32.77], [1.78, 3.74, 32.44], [5.52, 3.14, 31.92], [0.13, 6.97, 31.44], [0.37, 3.18, 31.06], [0.12, 5.16, 30.62], [4.05, 4.94, 30.05], [1.99, 3.46, 29.65], [6.07, 3.22, 29.28], [6.17, 5.15, 28.71], [5.25, 1.64, 28.48], [0.88, 5.16, 27.65], [4.72, 4.99, 27.43], [3.79, 1.49, 48.53], [0.46, 1.33, 48.33], [5.53, 1.51, 47.6], [2.18, 1.44, 47.33], [5.49, 6.9, 46.73], [2.47, 6.71, 46.42], [3.95, 1.62, 45.87], [0.94, 1.4, 45.49], [4.18, 6.93, 44.96], [0.91, 6.74, 44.58], [5.92, 6.97, 44.05], [2.74, 6.37, 43.6], [4.08, 1.35, 43.23], [0.9, 0.69, 42.67], [5.9, 1.04, 42.25], [2.68, 0.8, 41.81], [2.32, 2.77, 41.42], [2.99, 6.08, 40.84], [4.42, 1.1, 40.54], [1.62, 0.84, 39.95], [4.73, 6.37, 39.56], [1.51, 6.14, 39.13], [3.04, 2.92, 38.71], [3.34, 5.79, 38.12], [4.64, 0.77, 37.85], [1.47, 0.08, 37.26], [3.01, 4.0, 36.84], [3.25, 0.19, 36.41], [2.9, 2.16, 36.02], [3.56, 5.47, 35.43], [5.0, 0.49, 35.13], [2.2, 0.24, 34.54], [1.84, 2.2, 34.16], [2.09, 5.53, 33.72], [3.62, 2.31, 33.3], [3.91, 5.17, 32.74], [5.2, 0.19, 32.37], [2.11, 6.72, 31.87], [3.6, 3.4, 31.39], [3.81, 6.8, 30.89], [3.83, 1.65, 30.3], [0.81, 1.34, 30.26], [5.63, 7.02, 29.58], [2.77, 6.87, 28.9], [1.93, 1.56, 28.56], [2.87, 4.83, 28.21], [3.54, 2.63, 27.83], [0.16, 1.38, 27.58]], "relaxed_positions_A": [[4.62, 7.13, 7.47], [6.69, 1.18, 8.13], [6.7, 5.97, 8.13], [2.18, 0.0, 8.94], [5.69, 0.0, 8.76], [4.69, 5.93, 9.49], [4.68, 1.2, 9.49], [0.15, 3.57, 9.59], [6.65, 0.01, 10.21], [2.2, 4.74, 10.13], [2.19, 2.39, 10.13], [4.72, 3.57, 10.91], [1.2, 3.57, 10.87], [0.26, 2.37, 11.63], [0.26, 4.76, 11.63], [2.46, 7.13, 11.63], [2.27, 3.57, 12.19], [4.46, 1.18, 12.31], [4.46, 5.95, 12.31], [6.92, 0.0, 12.97], [3.47, 7.13, 13.0], [2.47, 5.94, 13.69], [2.47, 1.19, 13.69], [4.78, 3.57, 13.69], [4.47, 7.13, 14.37], [6.78, 4.75, 14.37], [6.78, 2.38, 14.37], [2.31, 3.57, 15.06], [5.78, 3.57, 15.06], [4.78, 2.38, 15.74], [4.78, 4.75, 15.74], [0.16, 7.13, 15.75], [6.78, 3.57, 16.43], [2.16, 1.19, 16.43], [2.16, 5.94, 16.43], [4.63, 7.13, 17.12], [1.16, 7.13, 17.12], [0.16, 5.94, 17.8], [0.16, 1.19, 17.8], [2.47, 3.57, 17.8], [2.16, 7.13, 18.49], [4.47, 4.75, 18.49], [4.47, 2.38, 18.49], [6.94, 3.57, 19.18], [3.47, 3.57, 19.18], [2.47, 2.38, 19.86], [2.47, 4.75, 19.86], [4.78, 7.13, 19.86], [4.47, 3.57, 20.55], [6.78, 1.19, 20.55], [6.78, 5.94, 20.55], [2.31, -0.0, 21.24], [5.78, 0.0, 21.23], [4.77, 5.95, 21.91], [4.79, 1.19, 21.92], [0.1, 3.5, 22.02], [6.78, 7.11, 22.6], [2.06, 4.75, 22.63], [2.15, 2.36, 22.61], [4.59, 3.64, 23.29], [1.15, 3.5, 23.37], [0.2, 2.3, 24.08], [0.11, 4.65, 24.09], [2.57, 7.11, 24.0], [2.2, 3.56, 24.66], [4.39, 1.41, 24.64], [4.68, 6.16, 24.65], [0.19, 6.96, 25.4], [3.59, 0.12, 25.33], [2.79, 5.95, 26.05], [2.45, 1.1, 26.1], [4.67, 0.35, 26.67], [0.32, 5.06, 48.52], [3.93, 4.89, 48.32], [2.07, 5.08, 47.59], [5.65, 5.01, 47.32], [2.02, 3.34, 46.72], [5.94, 3.15, 46.41], [0.48, 5.19, 45.86], [4.41, 4.96, 45.48], [0.71, 3.36, 44.95], [4.38, 3.17, 44.57], [2.45, 3.4, 44.04], [6.21, 2.8, 43.58], [0.61, 4.92, 43.22], [4.37, 4.26, 42.65], [2.43, 4.61, 42.24], [6.15, 4.37, 41.8], [5.79, 6.33, 41.41], [6.46, 2.51, 40.83], [0.95, 4.66, 40.53], [5.09, 4.41, 39.94], [1.27, 2.81, 39.55], [4.98, 2.57, 39.12], [6.51, 6.48, 38.7], [6.81, 2.23, 38.11], [1.18, 4.34, 37.84], [4.95, 3.65, 37.25], [6.48, 0.43, 36.83], [6.72, 3.76, 36.39], [6.37, 5.72, 36.01], [0.1, 1.91, 35.42], [1.53, 4.05, 35.12], [5.67, 3.8, 34.53], [5.31, 5.76, 34.14], [5.56, 1.96, 33.71], [0.15, 5.88, 33.29], [0.43, 1.63, 32.76], [1.78, 3.75, 32.42], [5.53, 3.14, 31.9], [0.13, 6.98, 31.44], [0.37, 3.19, 31.05], [0.11, 5.17, 30.61], [4.06, 4.95, 30.04], [1.99, 3.47, 29.64], [6.08, 3.22, 29.26], [6.16, 5.17, 28.71], [5.24, 1.65, 28.47], [0.87, 5.2, 27.64], [4.71, 5.01, 27.42], [3.79, 1.49, 48.52], [0.46, 1.33, 48.32], [5.53, 1.52, 47.59], [2.18, 1.44, 47.32], [5.49, 6.9, 46.72], [2.47, 6.71, 46.41], [3.95, 1.63, 45.86], [0.94, 1.4, 45.48], [4.18, 6.93, 44.95], [0.91, 6.74, 44.57], [5.92, 6.97, 44.04], [2.74, 6.37, 43.58], [4.08, 1.35, 43.22], [0.9, 0.69, 42.65], [5.9, 1.04, 42.24], [2.68, 0.8, 41.8], [2.33, 2.77, 41.41], [2.99, 6.08, 40.83], [4.42, 1.1, 40.53], [1.62, 0.85, 39.94], [4.73, 6.37, 39.55], [1.51, 6.14, 39.12], [3.04, 2.92, 38.7], [3.34, 5.79, 38.11], [4.65, 0.78, 37.84], [1.48, 0.09, 37.25], [3.01, 4.0, 36.83], [3.26, 0.2, 36.39], [2.9, 2.16, 36.01], [3.57, 5.47, 35.42], [5.0, 0.49, 35.12], [2.2, 0.24, 34.53], [1.84, 2.2, 34.14], [2.09, 5.53, 33.71], [3.62, 2.31, 33.29], [3.92, 5.18, 32.72], [5.2, 0.19, 32.36], [2.11, 6.71, 31.85], [3.61, 3.42, 31.38], [3.82, 6.81, 30.88], [3.81, 1.66, 30.29], [0.81, 1.35, 30.24], [5.62, 7.04, 29.57], [2.78, 6.88, 28.88], [1.93, 1.57, 28.56], [2.87, 4.84, 28.21], [3.54, 2.63, 27.81], [0.17, 1.36, 27.57]], "largest_force_eV_per_A": 0.022}, "notes_on_the_results": {"warnings": ["In the slab of HfZrO₄, the elements' potentials have shifted from the bulk's by amounts that differ by 0.39 eV, and their mean places its edges.", "HfZrO₄'s bare levels, and so the dipole, are those of its partly filled plane, and may be far from a real surface's. So may the line-up, where the crystals hardly bond."]}, "run_times": ["structure search with the learned potential PET-MAD and D3 (168 atoms): 865 s on 16 vCPUs (AMD EPYC).", "r²SCAN+rVV10 potentials and edges of a bulk crystal in our DFT code, 2 runs (8 to 12 atoms): 6 to 7 s each on 16 vCPUs (AMD EPYC, Intel Xeon).", "HSE06 band edges of a bulk crystal in our DFT code, 2 runs (8 to 12 atoms): 8 to 9 s each on 16 vCPUs (AMD EPYC).", "r²SCAN+rVV10 relaxation of a slab in our DFT code, 5 runs (72 to 168 atoms): 63 to 433 s each on 16 vCPUs (AMD EPYC).", "r²SCAN+rVV10 single point of a slab in our DFT code, 5 runs (72 to 168 atoms): 97 to 472 s each on 16 vCPUs (AMD EPYC, Intel Xeon)."]}